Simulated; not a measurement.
{"series": "Single impacts of Ar on hydroxylated monoclinic HfO₂(001), with 7.6 bridging OH per nm², after adding 7.6 HF per nm², along the normal, aimed at a point 0.1 Å from the highest Hf atom", "what_changes": "the impact's energy", "about": "These values are gathered from the members' own records, and the series may have further members that aren't given here. A pair of members is compared in the methods that have both. The methods disagree on it if two put it in opposite orders, each by more than any stated margin, and it's otherwise too close to tell if one is within that margin. Signs are counted likewise. A percentage is null where the mean size is within the margin. Agreement between methods doesn't show that they're right.", "quantities": [{"quantity": "the share of its energy that the projectile takes away, in %", "methods_and_checks": ["Each value is from one trajectory of a neutral atom into a slab at rest, by Born–Oppenheimer dynamics in VASP in the functional that is named. It hasn't been checked against measurements. The periodic cells are small, which can change what leaves and the damage. Such cells were tested against much larger ones with Ar, on a learned potential. Where either cell lost an atom off its top, both lost as many in about 70%. The counts of broken bonds differed by 28% of their mean. Bonds are judged by distance."], "members": [{"member": "25 eV", "note": "In r²SCAN: The Ar is reflected, and keeps 3.04 eV (12.2% of its energy). Knocked off the top: HF and H₂O. Once relaxed, atoms of the slab that have moved by over 1 Å: 1 O and 3 H (the deepest began 0.1 Å beneath the host's top), of which 2 took a like atom's place (2 with no change of bonds, as when a group turns). The furthest move is 2.09 Å. Bonds between its remaining atoms that are broken: 1 Hf–O. New ones: none. Still in the cell, but no longer within a bond's length of the slab: H₂O. Its own record lists a doubt.", "r²SCAN": 12.2}, {"member": "50 eV", "note": "In r²SCAN: The Ar is reflected, and keeps 7.03 eV (14.1% of its energy). Knocked off the top: HF and H₂O. Knocked clear, but too slow to get away: H₂O. Once relaxed, atoms of the slab that have moved by over 1 Å: 1 F and 1 H (the deepest began level with the host's top). The furthest move is 1.76 Å. Bonds between its remaining atoms that are broken: 1 Hf–F. New ones: none. Still in the cell, but no longer within a bond's length of the slab: F. Its own record lists a doubt.", "r²SCAN": 14.1}]}, {"quantity": "the projectile's greatest depth beneath the host's highest atom, in Å", "methods_and_checks": ["Each value is from one trajectory of a neutral atom into a slab at rest, by Born–Oppenheimer dynamics in VASP in the functional that is named. It hasn't been checked against measurements."], "members": [{"member": "25 eV", "note": "Its own record lists a doubt.", "r²SCAN": -0.11}, {"member": "50 eV", "note": "Its own record lists a doubt.", "r²SCAN": 0.25}]}, {"quantity": "the greatest kinetic energy of any of the slab's atoms, in eV", "methods_and_checks": ["Each value is from one trajectory of a neutral atom into a slab at rest, by Born–Oppenheimer dynamics in VASP in the functional that is named. It hasn't been checked against measurements."], "members": [{"member": "25 eV", "note": "Its own record lists a doubt.", "r²SCAN": 10.58}, {"member": "50 eV", "note": "Its own record lists a doubt.", "r²SCAN": 21.16}]}, {"quantity": "the potential energy at the step with the greatest force on the projectile, in eV", "methods_and_checks": ["Single points in VASP on structures from one r²SCAN trajectory for each member, counted from the slab at rest and the projectile far away. All the methods share those structures, and what an impact leaves is partly chance, so their agreement doesn't make a jump between members a trend. No such energy has been checked against a measurement."], "members": [{"member": "25 eV", "note": "Its own record lists a doubt.", "r²SCAN": 7.5, "r²SCAN+rVV10": 7.36, "PBEsol": 7.07, "RPBE": 7.97, "HSE06": 7.51}, {"member": "50 eV", "note": "Its own record lists a doubt.", "r²SCAN": 13.93, "r²SCAN+rVV10": 13.76, "PBEsol": 13.21, "RPBE": 14.38}], "agreement": {"margin": 0.2, "all methods": {"on_each_member's_sign": {"agree": 2, "disagree": 0}, "on_each_pair's_order": {"agree": 1, "disagree": 0}}, "r²SCAN+rVV10 against r²SCAN": {"on_each_member's_sign": {"agree": 2, "disagree": 0}, "on_each_pair's_order": {"agree": 1, "disagree": 0}, "mean_difference": -0.155, "mean_absolute_difference_as_percent_of_the_mean_size": 1.4, "mean_absolute_difference_in_changes_between_members_as_percent_of_their_mean_size": 0.5}, "PBEsol against r²SCAN": {"on_each_member's_sign": {"agree": 2, "disagree": 0}, "on_each_pair's_order": {"agree": 1, "disagree": 0}, "mean_difference": -0.575, "mean_absolute_difference_as_percent_of_the_mean_size": 5.4, "mean_absolute_difference_in_changes_between_members_as_percent_of_their_mean_size": 4.5}, "RPBE against r²SCAN": {"on_each_member's_sign": {"agree": 2, "disagree": 0}, "on_each_pair's_order": {"agree": 1, "disagree": 0}, "mean_difference": 0.46, "mean_absolute_difference_as_percent_of_the_mean_size": 4.3, "mean_absolute_difference_in_changes_between_members_as_percent_of_their_mean_size": 0.3}}}]}